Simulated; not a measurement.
{"material": "Cmcm ZrSi₂(001) on I-42m Cu₂CdGeTe₄(110)", "family": "metals on semiconductors and insulators", "design": {"substrate": "Cu2CdGeTe4", "film": "ZrSi2", "fit": 1}, "method": "One abrupt interface between two stoichiometric slabs in vacuum, at 0 K, with the film strained to the substrate. Indices are on the axes of each space group's standard setting. Each crystal was relaxed beforehand in r²SCAN+rVV10 in VASP. The learned potential PET-MAD ranked its faces and endings, and with D3 chose the arrangement, and but for magnetic metals and some other magnets set the film's thinning and inner displacements and each slab's far face, which DFT holds as they are. r²SCAN+rVV10 in our DFT code (PAW, 480 eV, dipole correction) relaxed up to 6 Å on each side of the interface, and the same atoms of each slab alone, for up to three pairs of endings. The values are those of the pair with the highest work of separation less the cost of its two cuts, which is the potential's less what the bare slabs gain in DFT. Band edges are those of the unstrained bulk crystals in HSE06, plus any spin–orbit shift from r²SCAN in VASP, lined up by the atoms' potentials in each slab's middle, and followed to the interface along any field there.", "check_against_measurements": {"summary": "The barriers were compared with published measurements on 249 pairs, whatever face was measured and with a pair's two barriers related by its measured gap, and were 0.45 eV off for electrons and 0.53 for holes (root mean square), with the largest misses on wide gaps. Their differences between two substrates under one metal beat predicting none, though for electrons only narrowly without the gaps of over 5 eV, but those between two metals on one substrate didn't: they were 0.44 eV off against 0.38, though 70% of those measured at 0.2 eV or more had the right sign. The works were compared with those of 62 pairs, mostly from liquid drops on ceramics or glass and then raised by 28% (the median by which the solid metals' calculated surface energies exceed their liquids' measured surface tensions), and were 0.76 J/m² too high on average, most of all on nitrides, SiC and diamond, and their differences were worse than predicting none (1.04 against 0.54 J/m²). The dipole is unchecked. Where two metals' barriers were calculated to differ by 0.65 eV or more, the measured difference was typically a third of that, so a ranking of metals is the calculation's, and may not hold in real contacts. The 25 electron barriers that were calculated at 0.6 eV or less, with 1.5 eV or more for holes, were 0.5 eV too low on average. About a fifth of the library was added after this comparison: most of its magnets, ordered alloys and semimetals, every crystal of over 24 atoms, and those with Pr, Nd or a noble gas. Eleven electron barriers with those metals, seven of them Cr's, were then 0.77 eV off, or 0.43 without Cr on BN, which was 2.2 eV too low. Three more were stopped unfinished.", "properties": {"electron barrier": {"bar": "missed, with an error in a change of substrate of 0.63 eV, against a bar of 0.40 and 1.31 for predicting no change", "least_change_taken_as_resolved": "0.65 eV"}, "hole barrier": {"bar": "missed, with an error in a change of substrate of 0.80 eV, against a bar of 0.40 and 1.71 for predicting no change", "least_change_taken_as_resolved": "0.8 eV"}}, "failed": {"a barrier's change between two metals on one substrate": "an error of 0.44 eV, against a bar of 0.40 and 0.38 for predicting no change", "work of separation": "an error in a change of 1.04 J/m², against a bar of 0.45 and 0.54 for predicting no change"}}, "known_limit": "Against measurements of liquid metals on crystals with a gap, this method's works of separation did worse than predicting no change. They are those of ideal, clean faces, and can be many times the measured ones, above all on diamond, SiC and nitrides. Our DFT code often warns that a k-mesh, which is shifted off Γ, lacks the crystal's symmetry. For 107 bulk crystals with that warning, the HSE06 gaps were within 0.1 eV of VASP's. Its effect on the slabs is untested.", "warnings": ["Spin–orbit coupling may close or invert Cu₂CdGeTe₄'s gap, which these edges don't allow for, so they may be out by a few tenths of an eV.", "Nothing tests how far the two crystals would react in time, or whether this interface could be grown. Other faces, endings or oxygen contents can give very different values."], "caution": "Some of these results are doubtful; see the notes after them.", "substrate": {"formula": "Cu2CdGeTe4", "space_group": "I-42m", "lattice_lengths_A": [6.153, 6.153, 11.938], "face": "(110)", "cells_in_the_ending": 1, "outer_planes_before_relaxing": "CuTe, CdGeTe₂ at 2.2 Å (the cut goes through a plane of Cu₂Te₂, and leaves it partly filled, with CuTe)", "on_the_relaxed_bare_face": "each element's outermost atom lies at a depth of 0.0 Å for Te, 0.8 Å for Cu, 2.2 Å for Ge and 2.8 Å for Cd", "hse06_gap_eV": 0.53, "r2scan_rvv10_gap_without_spin_orbit_coupling_eV": 0.16, "spin_orbit_coupling_included": true, "bare_ionisation_energy_eV": 5.18, "bare_electron_affinity_eV": 4.65}, "film": {"formula": "ZrSi2", "space_group": "Cmcm", "lattice_lengths_A": [3.682, 14.811, 3.664], "face": "(001)", "cells_in_the_ending": 1, "outer_planes_before_relaxing": "ZrSi₂, ZrSi₂ at 1.8 Å", "on_the_relaxed_bare_face": "each element's outermost atom lies at a depth of 0.0 Å for Si and 0.2 Å for Zr", "note": "The lattice lengths are the unstrained crystal's, and the bare levels the strained film's.", "bare_work_function_eV": 4.33}, "fit": "4 cells of ZrSi₂(001) on 2 of Cu₂CdGeTe₄(110), with [110] along [1-11], in 103.9 Å² and 180 atoms; the film is strained by −0.2% and −4.5% in the plane and +1.5% along its normal", "values": {"electron_barrier_eV": 0.24, "hole_barrier_eV": 0.28, "work_of_separation_J_per_m2": 1.19, "shortest_distance_across_A": 2.32, "interface_dipole_eV": -0.56}, "standard_errors": {}, "definitions": {"electron_barrier_eV": "The substrate's conduction edge less the Fermi level.", "hole_barrier_eV": "The Fermi level less the substrate's valence edge.", "work_of_separation_J_per_m2": "The energy to part the interface into two relaxed slabs, with the film still strained.", "shortest_distance_across_A": "The shortest distance between an atom of the substrate and one of the film.", "interface_dipole_eV": "How far joining raises the film's levels against the substrate's, from where a common vacuum level puts them."}, "search": ["the learned potential PET-MAD, with D3's dispersion, relaxed 32 placings, and has a work of separation of 1.31 J/m² for this one", "Cu₂CdGeTe₄ ends, before relaxing and in one cell of its face, in CuTe, CdGeTe₂ at 2.2 Å (the cut goes through a plane of Cu₂Te₂, and leaves it partly filled, with CuTe)", "ZrSi₂ ends, before relaxing and in one cell of its face, in ZrSi₂, ZrSi₂ at 1.8 Å"], "other_endings": [], "bonding": "shortest distance across 2.32 Å (Si–Cu, the film's atom first); contacts within 1.17 times their covalent radii and 0.7 Å of both atoms' shortest: Si–Cu 6.7 per nm² at 2.32–2.44 Å, Si–Te 2.9 per nm² at 2.49–2.75 Å, Zr–Cu 2.9 per nm² at 2.81–2.88 Å, Si–Cd 1.0 per nm² at 2.85 Å, Zr–Te 5.8 per nm² at 2.95–3.27 Å, Zr–Cd 1.0 per nm² at 3.56 Å", "structure": {"cell_A": [[7.386, 0.0, 0.0], [2.864, 14.063, 0.0], [0.0, 0.0, 51.84]], "symbols": "Cu Te Cd Ge Te Te Te Cu Cu Te Cd Ge Te Te Te Cu Cu Te Cd Ge Te Te Te Cu Cu Te Cd Ge Te Te Te Cu Cu Te Cd Ge Te Te Te Cu Cu Te Cd Ge Te Te Te Cu Cu Te Cd Ge Te Te Te Cu Cu Te Cd Ge Te Te Te Cu Cu Te Cd Ge Te Te Te Cu Cu Te Cd Ge Te Te Te Cu Cu Te Cd Ge Te Te Te Cu Cu Te Cd Ge Te Te Te Cu Zr Si Si Zr Si Si Zr Si Si Zr Si Si Zr Si Si Zr Si Si Zr Si Si Zr Si Si Zr Si Si Zr Si Si Zr Si Si Zr Si Si Zr Si Si Zr Si Si Zr Si Si Zr Si Si Zr Si Si Zr Si Si Zr Si Si Zr Si Si Zr Si Si Zr Si Si Zr Si Si Zr Si Si Zr Si Si Zr Si Si Zr Si Si Zr Si Si", "substrate_atoms": 96, "positions_from_the_learned_potential_A": [[2.07, 7.64, 7.51], [6.55, 1.07, 6.71], [3.1, 3.44, 9.55], [5.1, 7.03, 8.87], [2.54, 0.74, 9.13], [5.49, 4.44, 8.66], [6.14, 0.99, 11.0], [6.12, 3.59, 11.01], [1.56, 7.01, 11.22], [1.21, 4.49, 11.29], [5.13, 7.03, 13.32], [2.56, 3.52, 13.32], [5.1, 4.21, 13.32], [2.68, 0.89, 13.32], [1.23, 4.48, 15.38], [1.43, 7.03, 15.5], [6.26, 3.52, 15.5], [6.06, 0.97, 15.62], [2.56, 3.52, 17.67], [5.13, 7.03, 17.67], [2.54, 0.69, 17.67], [5.25, 4.41, 17.67], [6.06, 0.97, 19.73], [6.26, 3.52, 19.85], [1.43, 7.03, 19.85], [1.23, 4.48, 19.97], [5.13, 7.03, 22.03], [2.56, 3.52, 22.03], [5.1, 4.21, 22.03], [2.68, 0.89, 22.03], [1.23, 4.48, 24.08], [1.43, 7.03, 24.2], [6.26, 3.52, 24.2], [6.06, 0.97, 24.32], [2.56, 3.52, 26.38], [5.13, 7.03, 26.38], [2.54, 0.69, 26.38], [5.25, 4.41, 26.38], [6.14, 0.83, 28.56], [6.09, 3.44, 28.65], [1.44, 6.93, 28.57], [1.16, 4.38, 28.58], [3.9, 13.97, 29.97], [3.7, 3.68, 29.75], [6.1, 4.55, 31.34], [3.33, 1.24, 30.84], [2.23, 5.26, 31.66], [5.38, 4.47, 33.79], [4.34, 0.61, 7.51], [4.29, 8.11, 6.71], [8.23, 10.47, 9.55], [10.23, 14.06, 8.87], [7.66, 7.77, 9.13], [3.23, 11.47, 8.66], [3.88, 8.02, 11.0], [3.86, 10.62, 11.01], [6.68, 14.05, 11.22], [6.34, 11.52, 11.29], [2.86, 14.06, 13.32], [7.69, 10.55, 13.32], [2.84, 11.24, 13.32], [7.81, 7.92, 13.32], [6.36, 11.52, 15.38], [6.56, 14.06, 15.5], [3.99, 10.55, 15.5], [3.8, 8.0, 15.62], [7.69, 10.55, 17.67], [2.86, 14.06, 17.67], [7.66, 7.72, 17.67], [2.98, 11.44, 17.67], [3.8, 8.0, 19.73], [3.99, 10.55, 19.85], [6.56, 14.06, 19.85], [6.36, 11.52, 19.97], [2.86, 14.06, 22.03], [7.69, 10.55, 22.03], [2.84, 11.24, 22.03], [7.81, 7.92, 22.03], [6.36, 11.52, 24.08], [6.56, 14.06, 24.2], [3.99, 10.55, 24.2], [3.8, 8.0, 24.32], [7.69, 10.55, 26.38], [2.86, 14.06, 26.38], [7.66, 7.72, 26.38], [2.98, 11.44, 26.38], [3.87, 7.82, 28.64], [3.61, 10.38, 28.64], [6.5, 13.94, 28.59], [6.17, 11.41, 28.48], [5.32, 7.54, 31.26], [8.48, 10.66, 29.71], [3.65, 11.35, 31.07], [8.07, 8.23, 30.72], [7.43, 11.89, 31.92], [5.41, 10.47, 32.81], [2.35, 11.09, 44.95], [4.75, 12.38, 45.13], [8.05, 13.31, 44.88], [6.0, 13.87, 43.17], [3.47, 12.66, 43.15], [7.72, 11.59, 43.18], [2.34, 11.07, 41.27], [4.93, 12.27, 41.29], [8.03, 13.33, 41.26], [6.01, 13.85, 39.44], [3.44, 12.66, 39.44], [7.71, 11.6, 39.43], [2.34, 11.05, 37.58], [4.92, 12.26, 37.58], [8.03, 13.32, 37.61], [6.01, 13.88, 35.74], [3.42, 12.65, 35.75], [7.73, 11.58, 35.71], [2.37, 11.14, 33.78], [4.77, 12.48, 33.85], [8.07, 13.42, 34.03], [1.64, 7.57, 44.95], [4.03, 8.86, 45.13], [7.34, 9.8, 44.88], [5.28, 10.35, 43.17], [2.76, 9.14, 43.15], [7.0, 8.08, 43.18], [1.62, 7.56, 41.27], [4.22, 8.75, 41.29], [7.31, 9.81, 41.26], [5.3, 10.34, 39.44], [2.72, 9.14, 39.44], [6.99, 8.08, 39.43], [1.63, 7.56, 37.56], [4.18, 8.76, 37.55], [7.31, 9.81, 37.57], [5.28, 10.34, 35.69], [2.76, 9.13, 35.6], [6.99, 8.05, 35.72], [1.59, 7.59, 33.68], [4.16, 8.63, 33.59], [7.36, 9.8, 33.99], [0.92, 4.06, 44.95], [3.32, 5.34, 45.13], [6.62, 6.28, 44.88], [4.56, 6.84, 43.17], [2.04, 5.62, 43.15], [6.29, 4.56, 43.18], [0.9, 4.04, 41.27], [3.5, 5.24, 41.29], [6.59, 6.3, 41.26], [4.58, 6.82, 39.44], [2.01, 5.63, 39.44], [6.28, 4.57, 39.43], [0.91, 4.04, 37.6], [3.44, 5.25, 37.55], [6.59, 6.32, 37.59], [4.53, 6.82, 35.7], [1.8, 5.65, 35.65], [6.3, 4.58, 35.89], [8.14, 3.94, 33.79], [3.25, 5.22, 33.89], [6.55, 6.5, 33.86], [0.21, 0.54, 44.95], [2.6, 1.83, 45.13], [5.91, 2.77, 44.88], [3.85, 3.32, 43.17], [1.32, 2.11, 43.15], [5.57, 1.05, 43.18], [0.19, 0.53, 41.27], [2.78, 1.72, 41.29], [5.88, 2.78, 41.26], [3.86, 3.31, 39.44], [1.29, 2.11, 39.44], [5.56, 1.05, 39.43], [0.21, 0.52, 37.62], [2.77, 1.71, 37.6], [5.88, 2.8, 37.61], [3.82, 3.29, 35.76], [1.33, 2.11, 35.72], [5.6, 1.07, 35.89], [0.22, 0.53, 33.97], [2.65, 1.82, 33.67], [5.41, 2.09, 33.73]], "relaxed_positions_A": [[2.07, 7.64, 7.51], [6.55, 1.07, 6.71], [3.1, 3.44, 9.55], [5.1, 7.03, 8.87], [2.54, 0.74, 9.13], [5.49, 4.44, 8.66], [6.14, 0.99, 11.0], [6.12, 3.59, 11.01], [1.56, 7.01, 11.22], [1.21, 4.49, 11.29], [5.13, 7.03, 13.32], [2.56, 3.52, 13.32], [5.1, 4.21, 13.32], [2.68, 0.89, 13.32], [1.23, 4.48, 15.38], [1.43, 7.03, 15.5], [6.26, 3.52, 15.5], [6.06, 0.97, 15.62], [2.56, 3.52, 17.67], [5.13, 7.03, 17.67], [2.54, 0.69, 17.67], [5.25, 4.41, 17.67], [6.06, 0.97, 19.73], [6.26, 3.52, 19.85], [1.43, 7.03, 19.85], [1.23, 4.48, 19.97], [5.13, 7.03, 22.03], [2.56, 3.52, 22.03], [5.1, 4.21, 22.03], [2.68, 0.89, 22.03], [1.23, 4.48, 24.08], [1.43, 7.03, 24.2], [6.26, 3.52, 24.2], [6.06, 0.97, 24.32], [2.56, 3.52, 26.38], [5.13, 7.03, 26.38], [2.54, 0.69, 26.38], [5.25, 4.41, 26.38], [6.02, 0.72, 28.49], [5.86, 3.29, 28.61], [1.31, 6.82, 28.59], [1.13, 4.25, 28.67], [3.38, 14.03, 30.52], [3.57, 3.51, 29.74], [6.78, 2.75, 31.85], [3.08, 1.06, 30.71], [2.56, 5.33, 31.73], [5.63, 4.18, 33.71], [4.34, 0.61, 7.51], [4.29, 8.11, 6.71], [8.23, 10.47, 9.55], [10.23, 14.06, 8.87], [7.66, 7.77, 9.13], [3.23, 11.47, 8.66], [3.88, 8.02, 11.0], [3.86, 10.62, 11.01], [6.68, 14.05, 11.22], [6.34, 11.52, 11.29], [2.86, 14.06, 13.32], [7.69, 10.55, 13.32], [2.84, 11.24, 13.32], [7.81, 7.92, 13.32], [6.36, 11.52, 15.38], [6.56, 14.06, 15.5], [3.99, 10.55, 15.5], [3.8, 8.0, 15.62], [7.69, 10.55, 17.67], [2.86, 14.06, 17.67], [7.66, 7.72, 17.67], [2.98, 11.44, 17.67], [3.8, 8.0, 19.73], [3.99, 10.55, 19.85], [6.56, 14.06, 19.85], [6.36, 11.52, 19.97], [2.86, 14.06, 22.03], [7.69, 10.55, 22.03], [2.84, 11.24, 22.03], [7.81, 7.92, 22.03], [6.36, 11.52, 24.08], [6.56, 14.06, 24.2], [3.99, 10.55, 24.2], [3.8, 8.0, 24.32], [7.69, 10.55, 26.38], [2.86, 14.06, 26.38], [7.66, 7.72, 26.38], [2.98, 11.44, 26.38], [3.74, 7.76, 28.57], [3.66, 10.32, 28.6], [6.47, 13.83, 28.52], [6.14, 11.31, 28.51], [5.12, 8.46, 31.11], [8.41, 10.47, 29.75], [3.61, 11.22, 31.09], [7.91, 8.04, 30.79], [7.45, 11.93, 31.94], [5.42, 10.59, 32.92], [2.43, 11.22, 45.07], [4.82, 12.51, 45.26], [8.12, 13.45, 45.01], [6.07, 14.0, 43.3], [3.54, 12.79, 43.27], [7.79, 11.73, 43.3], [2.41, 11.21, 41.39], [5.0, 12.41, 41.42], [8.1, 13.46, 41.38], [6.08, 13.99, 39.56], [3.51, 12.79, 39.56], [7.78, 11.74, 39.56], [2.42, 11.2, 37.69], [4.98, 12.41, 37.7], [8.1, 13.44, 37.7], [6.05, 14.01, 35.86], [3.52, 12.76, 35.84], [7.78, 11.68, 35.8], [2.44, 11.25, 33.87], [4.83, 12.65, 33.9], [8.09, 13.47, 34.08], [1.71, 7.71, 45.07], [4.1, 9.0, 45.26], [7.41, 9.93, 45.01], [5.35, 10.49, 43.3], [2.83, 9.28, 43.27], [7.07, 8.21, 43.3], [1.69, 7.7, 41.39], [4.29, 8.89, 41.42], [7.38, 9.95, 41.38], [5.37, 10.47, 39.56], [2.8, 9.28, 39.56], [7.06, 8.22, 39.56], [1.71, 7.7, 37.67], [4.23, 8.92, 37.67], [7.38, 9.94, 37.66], [5.33, 10.47, 35.8], [2.8, 9.27, 35.72], [7.06, 8.18, 35.79], [1.67, 7.66, 33.83], [4.14, 8.83, 33.76], [7.41, 9.91, 34.05], [0.99, 4.19, 45.07], [3.39, 5.48, 45.26], [6.69, 6.42, 45.01], [4.64, 6.97, 43.3], [2.11, 5.76, 43.27], [6.36, 4.7, 43.3], [0.97, 4.18, 41.39], [3.57, 5.37, 41.42], [6.66, 6.43, 41.38], [4.65, 6.96, 39.56], [2.08, 5.76, 39.56], [6.35, 4.7, 39.56], [1.01, 4.18, 37.69], [3.55, 5.39, 37.68], [6.68, 6.44, 37.7], [4.62, 7.01, 35.85], [2.09, 5.76, 35.76], [6.37, 4.7, 35.91], [8.42, 4.12, 33.95], [3.66, 5.39, 33.96], [6.63, 6.37, 34.04], [0.28, 0.68, 45.07], [2.67, 1.96, 45.26], [5.98, 2.9, 45.01], [3.92, 3.46, 43.3], [1.39, 2.24, 43.27], [5.64, 1.18, 43.3], [0.26, 0.66, 41.39], [2.85, 1.86, 41.42], [5.95, 2.92, 41.38], [3.93, 3.44, 39.56], [1.36, 2.25, 39.56], [5.63, 1.19, 39.56], [0.29, 0.65, 37.72], [2.82, 1.87, 37.71], [5.97, 2.93, 37.69], [3.9, 3.43, 35.87], [1.38, 2.23, 35.82], [5.67, 1.16, 35.98], [0.24, 0.67, 34.0], [2.66, 1.9, 33.82], [5.04, 1.83, 33.76]], "largest_force_eV_per_A": 0.056}, "notes_on_the_results": {"warnings": ["Cu₂CdGeTe₄'s bare levels, and so the dipole, are those of its partly filled plane, and may be far from a real surface's. So may the line-up, where the crystals hardly bond.", "The joined cell has rearranged, moving an atom of Te in Cu₂CdGeTe₄ by 2.5 Å and an atom of Si in ZrSi₂ by 1.4 Å, and another search could end elsewhere.", "The crystals have begun to react or mix, and the values include that. These atoms have lost at least half of their shortest bonds to their own crystal, and are bonded to the other: 2 Te of Cu₂CdGeTe₄ (from Cu to Si) and 1 Cu of Cu₂CdGeTe₄ (from Te to Si)."]}, "run_times": ["structure search with the learned potential PET-MAD and D3 (180 atoms): 563 s on 16 vCPUs (AMD EPYC).", "r²SCAN+rVV10 potentials and edges of a bulk crystal in our DFT code (8 atoms): 7 s on 16 vCPUs (AMD EPYC).", "HSE06 band edges of a bulk crystal in our DFT code (8 atoms): 37 s on 16 vCPUs (AMD EPYC).", "r²SCAN+rVV10 relaxation of a slab in our DFT code, 3 runs (84 to 180 atoms): 80 to 2,327 s each on 16 vCPUs (Intel Xeon).", "r²SCAN+rVV10 single point of a slab in our DFT code (180 atoms): 291 s on 60 vCPUs (Intel Xeon).", "r²SCAN+rVV10 single point of a slab in our DFT code, 2 runs (84 to 96 atoms): 82 to 265 s each on 16 vCPUs (Intel Xeon)."]}